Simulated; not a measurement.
{"material": "amorphous Si₉₁Ti₉ oxynitride with 37% N", "family": "silicate, aluminate and oxynitride glasses", "design": {"Al": 0, "Mg": 0, "Sr": 0, "La": 0, "Y": 0, "Sc": 0, "Ta": 0, "Ti": 9, "nitrogen": 37}, "nominal_atomic_percent": {"Si": 33.86, "Ti": 3.35, "O": 39.56, "N": 23.23}, "method": "One small cell of this glass, which a learned potential quenched from the melt. r²SCAN in the DFT code relaxed the atoms without spin, in a cell whose volume the potential had set, and HSE06 was run on the result. A gap lies between a cell's highest filled and lowest empty levels at Γ, so tail and defect states count. The formation energy is from the elements' crystals and O₂ and N₂ molecules, with no correction. The quench is many orders of magnitude faster than any real melt's, and the glass has no hydrogen or pores, so a deposited film may be denser or lighter. This composition may crystallise, unmix or lose nitrogen when it is really melted.", "check_against_measurements": "None of these values has been checked against measurements.", "atoms_in_the_cell": {"N": 18, "O": 31, "Si": 26, "Ti": 3}, "shows_crystalline_order": false, "formation_energy_ev_per_atom": -2.166, "r2scan_gap_ev": 2.274, "hse06_gap_ev": 3.389, "relaxation": {"converged": true, "steps": 5, "energy_change_ev": -0.142, "largest_force_left_ev_per_angstrom": 0.044}, "structure_from_the_learned_potential": {"cubic_cell_side_angstrom": 10.025, "positions_angstrom": {"N": [[5.757, 1.742, 1.408], [6.365, 5.181, 4.425], [6.495, 2.834, 9.316], [6.64, 0.059, 9.313], [2.705, 7.765, 6.704], [9.509, 9.466, 2.385], [8.257, 7.195, 3.555], [4.65, 3.037, 3.778], [0.323, 7.392, 1.253], [1.724, 3.973, 7.049], [7.461, 5.505, 9.185], [1.893, 0.397, 7.989], [7.563, 7.793, 0.798], [3.747, 5.497, 5.24], [8.76, 3.633, 7.695], [5.737, 7.178, 6.218], [0.124, 5.792, 8.727], [8.738, 1.577, 0.466]], "O": [[9.392, 2.622, 5.196], [4.044, 3.851, 0.378], [1.46, 8.662, 4.534], [2.176, 3.486, 4.468], [9.305, 1.076, 7.35], [7.897, 7.834, 8.106], [8.061, 6.016, 6.493], [8.936, 4.57, 3.484], [2.416, 5.808, 0.427], [2.94, 0.808, 3.944], [1.766, 8.014, 9.236], [4.115, 9.01, 8.706], [1.178, 5.994, 5.247], [7.458, 2.47, 3.313], [0.972, 2.77, 9.029], [5.772, 0.751, 4.178], [4.114, 5.401, 2.549], [1.085, 0.48, 0.853], [3.495, 2.045, 6.176], [7.589, 9.516, 5.519], [9.795, 7.913, 6.232], [5.372, 0.202, 6.838], [5.121, 6.307, 0.347], [2.506, 8.878, 2.239], [10.018, 2.183, 2.752], [4.013, 8.293, 4.406], [7.098, 1.978, 6.209], [4.271, 1.589, 8.975], [6.14, 4.421, 7.151], [7.048, 5.377, 1.858], [9.343, 9.317, 9.372]], "Si": [[7.802, 8.81, 9.42], [2.183, 4.733, 5.565], [5.157, 0.172, 8.439], [1.266, 7.564, 5.721], [6.762, 6.267, 0.523], [7.111, 1.494, 0.215], [4.126, 7.219, 5.7], [6.418, 0.599, 5.668], [2.605, 8.82, 8.094], [8.816, 7.906, 2.043], [1.125, 6.675, 9.914], [8.957, 2.974, 3.686], [7.183, 4.031, 8.375], [9.7, 1.005, 1.695], [3.295, 2.28, 4.566], [7.659, 5.582, 3.359], [1.014, 8.96, 1.59], [3.897, 5.395, 0.943], [5.006, 2.61, 0.102], [8.54, 6.324, 8.134], [5.899, 2.016, 3.126], [4.713, 4.778, 3.954], [2.805, 9.211, 3.816], [0.4, 4.101, 8.142], [8.642, 2.321, 6.585], [6.399, 5.65, 6.108]], "Ti": [[0.16, 0.856, 8.928], [2.548, 2.153, 7.74], [8.108, 7.811, 5.472]]}}, "structure_relaxed_by_dft": {"cubic_cell_side_angstrom": 10.025, "positions_angstrom": {"N": [[5.774, 1.761, 1.425], [6.364, 5.149, 4.418], [6.498, 2.862, 9.344], [6.656, 0.074, 9.319], [2.705, 7.776, 6.676], [9.507, 9.452, 2.389], [8.251, 7.174, 3.558], [4.646, 3.034, 3.793], [0.33, 7.408, 1.231], [1.739, 3.986, 7.046], [7.451, 5.514, 9.172], [1.91, 0.394, 7.998], [7.567, 7.784, 0.793], [3.766, 5.502, 5.25], [8.75, 3.662, 7.678], [5.76, 7.186, 6.174], [0.134, 5.793, 8.709], [8.744, 1.589, 0.489]], "O": [[9.403, 2.625, 5.213], [4.017, 3.831, 0.38], [1.434, 8.667, 4.525], [2.167, 3.502, 4.456], [9.283, 1.094, 7.403], [7.916, 7.844, 8.123], [8.051, 6.017, 6.489], [8.936, 4.556, 3.486], [2.418, 5.801, 0.414], [2.918, 0.817, 3.952], [1.789, 8.008, 9.22], [4.136, 8.997, 8.696], [1.18, 5.997, 5.24], [7.454, 2.453, 3.339], [0.961, 2.743, 8.968], [5.755, 0.746, 4.193], [4.124, 5.392, 2.542], [1.078, 0.486, 0.881], [3.446, 2.068, 6.185], [7.583, 9.509, 5.471], [9.774, 7.903, 6.239], [5.38, 0.209, 6.843], [5.12, 6.268, 0.324], [2.495, 8.882, 2.252], [10.022, 2.162, 2.786], [4.008, 8.305, 4.396], [7.11, 1.97, 6.2], [4.283, 1.584, 8.987], [6.118, 4.411, 7.145], [7.054, 5.363, 1.846], [9.345, 9.334, 9.402]], "Si": [[7.816, 8.817, 9.429], [2.192, 4.745, 5.557], [5.177, 0.171, 8.449], [1.245, 7.565, 5.703], [6.756, 6.26, 0.522], [7.134, 1.523, 0.227], [4.135, 7.237, 5.681], [6.422, 0.599, 5.667], [2.63, 8.807, 8.077], [8.815, 7.907, 2.053], [1.127, 6.675, 9.901], [8.956, 2.958, 3.7], [7.174, 4.039, 8.367], [9.689, 1.002, 1.714], [3.274, 2.29, 4.56], [7.652, 5.551, 3.352], [1.006, 8.966, 1.609], [3.895, 5.384, 0.94], [5.012, 2.616, 0.12], [8.54, 6.325, 8.127], [5.898, 2.016, 3.144], [4.709, 4.779, 3.953], [2.791, 9.212, 3.821], [0.403, 4.106, 8.119], [8.643, 2.324, 6.594], [6.39, 5.637, 6.105]], "Ti": [[0.2, 0.831, 8.929], [2.569, 2.172, 7.765], [8.087, 7.816, 5.446]]}}, "run_times": ["a learned potential's quench at 7 K/ps in LAMMPS, 4 melts to a run, 4 runs (398 to 403 atoms): 5,913 to 6,100 s each on 4 vCPUs (AMD EPYC).", "a learned potential's quench of 6 small cells in LAMMPS (78 atoms): 230 s on 4 vCPUs (AMD EPYC).", "r²SCAN relaxation, 6 runs (78 to 83 atoms): 22 to 74 s each on 16 vCPUs (AMD EPYC, Intel Xeon).", "r²SCAN single point, 6 runs (78 to 83 atoms): 6 to 10 s each on 16 vCPUs (AMD EPYC, Intel Xeon).", "HSE06 single point, 6 runs (78 to 83 atoms): 14 to 46 s each on 16 vCPUs (AMD EPYC, Intel Xeon)."]}